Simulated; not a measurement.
{"subject": "Segregation of W to the Σ7 (321)[-111] symmetric tilt boundary of Rh (fcc)", "series": ["Guests at the Σ7 (321)[-111] symmetric tilt boundary of Rh (fcc), in which the guest changes", "W at the grain boundaries of Rh (fcc), in which the boundary changes", "W at the Σ7 (321)[-111] symmetric tilt boundary of fcc metals, in which the host changes"], "method": "Plane-wave PAW r²SCAN, at a cutoff of 450 eV, with no spin–orbit coupling, zero-point energy or entropy. The periodic cell has 144 sites and one guest for every 0.81 nm² of the boundary, 8.5 Å from its images. Its size is fixed, and its second boundary, whose atoms are held, is 12.4 Å away. The learned potential PET-MAD proposed forms at the boundary from 22 starts. r²SCAN relaxed 6 of those forms, mostly the likeliest to be lowest. The perfect crystal, in a cell of 108 sites, was searched likewise. The starts had the guest both on sites and in holes, and an atom that it replaces goes to the perfect crystal. A guest beside a vacancy wasn't tried, and a large one may lie lower there. Relaxations ran to 0.015 eV/Å, looser than the program's default, on 5 k-points with a Gaussian smearing of 0.25 eV. Each energy is a single point on 29 k-points, at a smearing of 0.15 eV, with a search for lower electronic states, extrapolated to no smearing. In those the program solves a few k-points and interpolates to the rest, which isn't its default, and the search's trials take a coarser mesh. The other cells' meshes are about as dense. The other methods are such single points on r²SCAN's lowest structures, scaled to their own volume of Rh: PBEsol (360 eV, lengths × 0.9943) and RPBE (360 eV, lengths × 1.0142). Neighbours are an element's atoms up to 1.25 times as far as its nearest. A segregation energy is a form's energy less that of the guest's lowest form in the perfect crystal, so a negative one means that the boundary binds it. Whether the guest would dissolve or precipitate isn't tested.", "known_errors": "In our tests on 14 cases in metals, twice the area moved the lowest segregation energy by 0.04 eV on average (6% of the mean size, and at most 0.20 eV), and the change in the work of separation by 0.05 eV on average (5% of the mean size, and at most 0.39 eV). Harder searches on other potentials found a form over 0.05 eV lower, in the bulk or at the boundary, in none of 40 random cases, and on the faces in 1 of 40.", "lab_check": "This sort missed its lab check, of segregation energies in metals. Differences between guests' enthalpies in one metal were off by 0.43 eV, or 139% of their measured size. The median of three of our higher-energy boundaries stood for a polycrystal. Ours is the lowest site's energy at 0 K, while a measurement is made hot, and averages over many sites.", "clean_boundary": {"method": "r²SCAN", "crystal": "fcc", "sigma": 7, "disorientation_deg": 38.21, "energy_J_m2": 1.349, "excess_volume_A": 0.25, "work_of_separation_J_m2": 4.01, "roomiest_hole_radius_A": 2.13, "roomiest_hole_radius_in_the_bulk_A": 1.9, "repeat_in_coincidence_cells": 1, "found_by": "A search of 1,778 trials on interatomic potentials, ranked by the learned PET-MAD, varied the grains' slide, the boundary's number of atoms and its repeat, at the crystal's composition. r²SCAN relaxed the lowest candidates, and this is the lowest of those that ended soundly, or the simplest that ties with it."}, "in_the_perfect_crystal": [{"form": "in place of Rh", "r²SCAN": {"site_without_the_guest": {"neighbours": "12 Rh at a mean 2.69 Å", "Voronoi_volume_A3": 13.7}, "guest_to_neighbours_A": {"Rh": [2.67, 2.67, 2.67, 2.67, 2.67, 2.67, 2.67, 2.67, 2.67, 2.67, 2.67, 2.67]}, "guest_Voronoi_volume_A3": 13.5, "largest_move_of_the_host_A": 0.03, "guest_Bader_charge_e": 1.19}}], "at_the_boundary": [{"form": "in place of Rh, 3.0 Å from the plane (the tightest site)", "such_places_per_nm2": 7.4, "r²SCAN": {"site_without_the_guest": {"neighbours": "12 Rh at a mean 2.67 Å", "Voronoi_volume_A3": 13.5}, "guest_to_neighbours_A": {"Rh": [2.58, 2.61, 2.64, 2.65, 2.66, 2.67, 2.67, 2.68, 2.69, 2.69, 2.7, 2.7]}, "guest_Voronoi_volume_A3": 13.3, "largest_move_of_the_host_A": 0.05, "guest_Bader_charge_e": 1.18, "segregation_energy_eV": -0.01}}, {"form": "in place of Rh, 1.9 Å from the plane", "such_places_per_nm2": 7.4, "r²SCAN": {"site_without_the_guest": {"neighbours": "12 Rh at a mean 2.74 Å", "Voronoi_volume_A3": 14.5}, "guest_to_neighbours_A": {"Rh": [2.6, 2.63, 2.64, 2.65, 2.66, 2.68, 2.68, 2.68, 2.69, 2.75, 2.87, 3.13]}, "guest_Voronoi_volume_A3": 14.3, "largest_move_of_the_host_A": 0.04, "guest_Bader_charge_e": 1.17, "segregation_energy_eV": 0.08}}, {"form": "in place of Rh, 3.4 Å from the plane", "such_places_per_nm2": 7.4, "r²SCAN": {"site_without_the_guest": {"neighbours": "12 Rh at a mean 2.70 Å", "Voronoi_volume_A3": 13.9}, "guest_to_neighbours_A": {"Rh": [2.66, 2.66, 2.67, 2.67, 2.67, 2.67, 2.68, 2.68, 2.69, 2.69, 2.69, 2.71]}, "guest_Voronoi_volume_A3": 13.6, "largest_move_of_the_host_A": 0.09, "guest_Bader_charge_e": 1.18, "segregation_energy_eV": 0.09}}, {"form": "in place of Rh, 0.5 Å from the plane", "such_places_per_nm2": 7.4, "r²SCAN": {"site_without_the_guest": {"neighbours": "9 Rh at a mean 2.58 Å", "Voronoi_volume_A3": 14.0}, "guest_to_neighbours_A": {"Rh": [2.46, 2.5, 2.52, 2.57, 2.58, 2.6, 2.6, 2.62, 2.65]}, "guest_Voronoi_volume_A3": 13.7, "largest_move_of_the_host_A": 0.06, "guest_Bader_charge_e": 1.16, "segregation_energy_eV": 0.13}}, {"form": "in place of Rh, 0.8 Å from the plane (the roomiest site)", "such_places_per_nm2": 7.4, "r²SCAN": {"site_without_the_guest": {"neighbours": "10 Rh at a mean 2.68 Å", "Voronoi_volume_A3": 14.9}, "guest_to_neighbours_A": {"Rh": [2.47, 2.5, 2.58, 2.61, 2.61, 2.63, 2.69, 2.83, 2.98, 3.0]}, "guest_Voronoi_volume_A3": 14.8, "largest_move_of_the_host_A": 0.05, "guest_Bader_charge_e": 1.19, "segregation_energy_eV": 0.16}}, {"form": "in place of Rh, 2.4 Å from the plane", "such_places_per_nm2": 7.4, "r²SCAN": {"site_without_the_guest": {"neighbours": "11 Rh at a mean 2.67 Å", "Voronoi_volume_A3": 14.2}, "guest_to_neighbours_A": {"Rh": [2.59, 2.6, 2.63, 2.65, 2.67, 2.67, 2.67, 2.68, 2.68, 2.68, 2.69]}, "guest_Voronoi_volume_A3": 14.0, "largest_move_of_the_host_A": 0.05, "guest_Bader_charge_e": 1.18, "segregation_energy_eV": 0.24}}], "lowest_form": {"segregation_energy_eV": {"r²SCAN": -0.01, "PBEsol": -0.01, "RPBE": -0.02}, "agreement": "In r²SCAN, PBEsol and RPBE the value is within 0.05 eV of zero."}, "cohesion": {"method": "The cell is parted at the weakest cut that was found for the clean boundary (others may be as weak) by 13 Å of vacuum, with a dipole correction, and relaxed. The change in the work of separation is the guest's energy on the faces less that in its lowest form at the boundary (Rice and Wang's measure), so a positive one strengthens it and a negative one embrittles it. This is ideal brittle parting, with no plasticity, and it matters only as far as the guest gathers there. r²SCAN relaxed 3 of the potential's forms on the faces.", "lab_check": "This sort passed its lab check, of the sign of a guest's effect on cohesion in metals. Most of those measurements are loose, and the size of the change is unchecked.", "doubts": ["Some of these results are doubtful; see the notes after them."], "with_the_guest_in_its_lowest_form_on_or_just_under_either_face": {"form": "in place of Rh, 2.3 Å beneath the outermost plane of a face", "r²SCAN": {"site_without_the_guest": {"neighbours": "12 Rh at a mean 2.67 Å", "Voronoi_volume_A3": 13.5}, "guest_to_neighbours_A": {"Rh": [2.51, 2.58, 2.62, 2.66, 2.67, 2.67, 2.68, 2.7, 2.7, 2.71, 2.74, 2.75]}, "guest_Voronoi_volume_A3": 13.3, "largest_move_of_the_host_A": 0.05, "guest_Bader_charge_e": 1.24, "change_in_work_function_eV": -0.02, "segregation_energy_eV": -0.28}, "change_in_work_of_separation_eV_per_guest": {"r²SCAN": -0.27, "PBEsol": -0.28, "RPBE": -0.26}, "at_this_coverage": {"r²SCAN": {"J_m2": -0.05, "percent_of_the_clean_work": -1.3}}, "agreement": "The methods agree on the sign. In r²SCAN, PBEsol and RPBE it lowers the work of separation of the boundary. They span 0.02 eV, or 7% of the largest."}, "with_the_guest_left_where_that_cut_finds_it": "the same form", "notes_on_the_results": {"doubts": ["In r²SCAN, on the faces, the cell without the guest is magnetic, which may be an artefact."]}}, "structure": {"about": "The lowest form at the boundary, relaxed in r²SCAN, in Å, from the guest outwards. The boundary is normal to z.", "cell": [[8.777, -4.105, 0.0], [2.194, 8.21, 0.0], [0.0, 0.0, 24.875]], "atoms": "W 0.00 0.00 0.00; Rh 0.07 -0.93 2.41; Rh -0.16 1.56 2.08; Rh -0.01 2.60 -0.49; Rh 2.16 1.14 -1.03; Rh 2.16 -1.47 -0.51; Rh -2.17 -1.19 1.00; Rh -2.21 1.43 0.47; Rh 2.19 0.34 1.50; Rh -0.02 0.86 -2.54; Rh -2.20 -0.31 -1.52; Rh -0.03 -2.66 0.46; Rh -0.03 -1.77 -2.05; Rh 2.20 2.90 1.01; Rh 2.18 -0.60 -3.06; Rh -2.22 2.33 -2.06; Rh -2.22 -2.94 -1.04; Rh 2.06 -2.52 2.04; Rh -1.12 0.33 4.29; Rh -2.15 3.19 2.38; Rh 4.37 1.44 0.46; Rh 4.37 -0.32 -1.54; Rh 4.37 -1.18 1.01; Rh -0.01 3.50 -3.05; Rh -2.20 4.09 -0.04; Rh -4.39 1.14 -1.04; Rh 2.17 2.02 -3.59; Rh 2.18 -4.11 -0.05; Rh -0.02 -0.91 -4.57; Rh -2.21 0.55 -4.07; Rh -4.40 0.33 1.51; Rh 2.17 -3.24 -2.57; Rh -4.39 -1.48 -0.51; Rh -0.03 -4.42 -1.54; Rh -0.02 4.44 1.52; Rh -1.26 -2.55 3.74; Rh -2.22 -2.08 -3.59; Rh -3.25 -0.92 3.42; Rh 1.17 3.19 3.42; Rh 3.33 -0.91 3.44; Rh 1.11 -1.19 4.83; Rh 3.16 1.58 3.75; Rh -3.44 1.57 3.74; Rh 4.38 2.34 -2.07; Rh -0.02 1.74 -5.11; Rh -4.42 -0.60 -3.07; Rh -0.02 -3.57 -4.08; Rh 1.06 1.43 5.32; Rh -1.09 2.91 4.80; Rh 1.08 -3.76 4.28; Rh 2.25 -5.01 2.37; Rh 4.37 0.55 -4.07; Rh -2.21 3.19 -4.57; Rh 2.17 0.27 -5.60; Rh -2.21 4.97 -2.56; Rh 4.36 -2.08 -3.58; Rh 2.17 -2.37 -5.09; Rh -2.36 5.66 2.08; Rh -1.12 -1.49 6.31; Rh -2.23 -1.20 -6.13; Rh 3.27 -0.01 5.85; Rh -3.31 -0.02 5.84; Rh 3.26 -2.68 5.33; Rh -3.33 -2.68 5.33; Rh -3.32 4.43 4.28; Rh -1.12 1.15 6.84; Rh -2.23 1.43 -6.59; Rh -0.02 4.38 -5.60; Rh -0.03 -2.67 -6.59; Rh -0.02 -0.01 -7.12; Rh 2.17 2.90 -6.13; Rh 2.18 -5.01 -4.58; Rh -4.41 0.27 -5.61; Rh -4.41 -2.37 -5.10; Rh 1.08 4.09 5.84; Rh 1.07 -0.32 7.35; Rh 1.07 -2.96 6.84; Rh 3.27 2.62 6.31; Rh -3.31 2.62 6.31; Rh 4.35 -1.20 -6.13; Rh 3.29 -5.30 4.80; Rh 4.36 1.43 -6.59; Rh 2.14 -1.49 -7.64; Rh -0.06 2.61 -7.64; Rh 1.07 2.33 7.86; Rh -1.13 3.79 7.34; Rh -2.21 4.09 -7.12; Rh 2.18 -4.11 -7.12; Rh 2.16 1.09 -8.16; Rh 3.26 -1.78 7.87; Rh -3.32 -1.78 7.87; Rh -1.12 -0.60 8.85; Rh -2.11 -0.16 -8.69; Rh -4.45 -1.49 -7.64; Rh -2.23 -3.02 -8.16; Rh 3.26 0.87 8.37; Rh -3.32 0.87 8.37; Rh -1.13 -3.24 8.37; Rh 3.26 -4.43 7.34; Rh -0.10 -1.78 -9.01; Rh -3.32 5.25 6.84; Rh -4.42 1.09 -8.16; Rh -2.30 2.33 -9.01; Rh -1.13 2.02 9.39; Rh 1.06 -2.08 9.39; Rh 0.08 -4.26 -8.69; Rh 4.47 -0.16 -8.69; Rh 1.07 0.55 9.87; Rh -3.31 3.50 8.85; Rh 1.07 -4.71 8.85; Rh 4.29 2.33 -9.01; Rh 1.00 2.33 -10.06; Rh 1.18 -0.16 -10.38; Rh 3.19 -1.78 -10.06; Rh -3.39 -1.78 -10.06; Rh 1.07 3.20 10.37; Rh 3.27 -0.91 10.37; Rh -3.32 -0.91 10.37; Rh -1.12 4.66 9.87; Rh 3.27 -3.55 9.87; Rh -1.13 1.09 -10.92; Rh 5.45 2.02 9.39; Rh -1.01 3.95 -10.38; Rh -1.12 -2.37 10.90; Rh 1.06 -3.02 -10.92; Rh -1.13 0.27 11.40; Rh 3.27 1.74 10.90; Rh -3.32 1.74 10.90; Rh -1.16 -1.49 -11.44; Rh 3.38 -4.26 -10.38; Rh 1.06 -1.20 11.93; Rh 1.07 -3.84 11.40; Rh 3.23 2.61 -11.44; Rh -3.35 2.61 -11.44; Rh -1.13 2.90 11.93; Rh 3.27 -0.01 -11.96; Rh -3.31 -0.01 -11.96; Rh 1.06 1.43 12.39; Rh -3.33 5.19 -10.92; Rh -3.32 4.37 11.40; Rh 1.08 4.09 -11.96; Rh 3.26 -2.67 12.39; Rh -3.33 -2.67 12.39; Rh 3.25 -5.31 11.93"}, "run_times": ["relaxations with the learned potential PET-MAD, which propose the guest's sites, 3 runs (108 to 144 atoms): 104 to 157 s each on 16 vCPUs (AMD EPYC).", "r²SCAN relaxation, 12 runs (108 to 144 atoms): 100 to 1,204 s each on 8 vCPUs (AMD EPYC, AMD EPYC 9755, Intel Xeon).", "r²SCAN single point, with a search for lower electronic states, in the DFT code, 4 runs (108 to 144 atoms): 33 to 125 s each on one H200.", "PBEsol stresses of the perfect crystal, for its lattice, in the DFT code (1 atoms): 6 s on 16 vCPUs (AMD EPYC).", "PBEsol single point, with a search for lower electronic states, in the DFT code, 2 runs (108 atoms): 133 to 144 s each on 8 vCPUs (AMD EPYC).", "RPBE stresses of the perfect crystal, for its lattice, in the DFT code (1 atoms): 5 s on 16 vCPUs (AMD EPYC).", "RPBE single point, with a search for lower electronic states, in the DFT code, 2 runs (108 atoms): 238 to 247 s each on 8 vCPUs (AMD EPYC).", "r²SCAN single point, with a search for lower electronic states, in the DFT code, 7 runs (144 atoms): 1,037 to 1,964 s each on 16 vCPUs (AMD EPYC, Intel Xeon).", "PBEsol single point, with a search for lower electronic states, in the DFT code (144 atoms): 481 s on 16 vCPUs (AMD EPYC).", "PBEsol single point, with a search for lower electronic states, in the DFT code, 2 runs (144 atoms): 23 to 34 s each on one H200.", "RPBE single point, with a search for lower electronic states, in the DFT code (144 atoms): 743 s on 16 vCPUs (AMD EPYC).", "RPBE single point, with a search for lower electronic states, in the DFT code, 2 runs (144 atoms): 36 to 40 s each on one H200.", "r²SCAN relaxation, 2 runs (144 atoms): 999 to 1,046 s each on 16 vCPUs (AMD EPYC).", "r²SCAN relaxation, in which at least one calculation stopped for want of memory, 3 runs: 690 to 1,159 s each on 16 vCPUs (Intel Xeon).", "r²SCAN relaxation, 3 runs (144 atoms): 535 to 1,163 s each on 32 vCPUs (AMD EPYC, Intel Xeon).", "r²SCAN relaxation (144 atoms): 22 s on one H200.", "r²SCAN single point, with a search for lower electronic states, in the DFT code, 2 runs (144 atoms): 2,645 to 2,661 s each on 32 vCPUs (AMD EPYC).", "r²SCAN relaxation, 2 runs (144 atoms): 26 s each on one H100.", "r²SCAN single point, with a search for lower electronic states, in the DFT code, 2 runs (144 atoms): 69 to 152 s each on one H100.", "PBEsol single point, with a search for lower electronic states, in the DFT code (144 atoms): 30 s on one H100.", "RPBE single point, with a search for lower electronic states, in the DFT code (144 atoms): 37 s on one H100."]}